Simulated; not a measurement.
{"formula": "BaSrGeO4", "space_group": "P2_12_12_1", "property": "orbital make-up of the electronic states", "method": {"name": "r²SCAN, with Löwdin's projections of the states", "program": "our DFT code", "known_error": "In our tests on 61 crystals, our DFT code and VASP agreed within 0.05 eV on a centre and 1 point on a share nine times in ten, but another choice of orbitals often changes a share by 10 to 60% of itself, and typically moves a centre by 0.1 eV, or by 0.3 for an early metal's d and 0.7 for a metal's p."}, "notes": ["Our DFT code projects the states on free atoms' orbitals, made orthogonal by Löwdin's method, and our own script averages over energy, so counts and shares are approximate.", "A shell's centre is the mean energy of the middle 80% of its filled states, over all its element's atoms, and its marks are the means around their 10% and 90% points. Its count includes its share of the bonds, so a formally empty shell has one too.", "What a shell has below the lowest energy that is counted, as in the 2s bands of N, O and F, is left out, so its count can be short.", "Energies are from the valence-band top, and states are counted down to −12 eV, or −17 for Ba 5p and Ge 4s. A shell may have gaps between its marks, so its centre is a mean and needn't be a level. Weight in a distant band can pull a mark far out, and the centre too.", "The shares of the highest filled and the lowest empty state are means over any states that are degenerate with them. Those within 0.3 eV can differ, since a flatter band nearby can outweigh that state.", "The empty d shells of Ba and Sr are projected on for the shares, and not for the counts.", "The d shells of Ba and Sr are wide enough to take in part of the neighbours' states, so their weight in the filled states can be too high.", "These states are calculated without spin–orbit coupling, which would split Ba 5p.", "The remaining notes are on the crystal's structure and ground state.", "The gap in r²SCAN is typically 20 to 30% too narrow, by our tests."], "caution": "Some of these results are doubtful; see the notes after them.", "values": {"filled_shells": {"Ba 5p": {"electrons_per_atom": 5.9, "centre_eV": -10.53, "lower_mark_eV": -10.7, "upper_mark_eV": -9.8}, "Ge 4s": {"electrons_per_atom": 0.5, "centre_eV": -5.84, "lower_mark_eV": -6.8, "upper_mark_eV": -5.7}, "Ge 4p": {"electrons_per_atom": 1.0, "centre_eV": -3.07, "lower_mark_eV": -4.3, "upper_mark_eV": -2.4}, "O 2p": {"electrons_per_atom": 5.2, "centre_eV": -1.42, "lower_mark_eV": -3.9, "upper_mark_eV": -0.3}}, "shares_within_0.3_eV_of_the_valence_band_top_percent": {"O 2p": 95, "Ba 5d": 1, "Sr 4d": 1, "the rest": 2}, "shares_within_0.3_eV_of_the_conduction_band_bottom_percent": {"O 2p": 11, "Ge 4s": 8, "Ba 5d": 4, "Sr 4d": 2, "Ge 4p": 1, "the rest": 75}, "shares_of_the_highest_filled_state_percent": {"O 2p": 96, "Sr 4d": 1, "Ba 5d": 1, "the rest": 2}, "shares_of_the_lowest_empty_state_percent": {"O 2p": 9, "Ge 4s": 7, "Ba 5d": 3, "Sr 4d": 2, "Ge 4p": 1, "the rest": 79}}, "structure": {"cell": {"a": 5.917, "b": 7.406, "c": 10.024}, "sites": [["Ba", "4a", 0.0153, 0.0851, 0.419], ["Sr", "4a", 0.018, 0.2475, 0.7995], ["Ge", "4a", 0.0163, 0.5301, 0.4166], ["O", "4a", 0.0049, 0.4154, 0.5713], ["O", "4a", 0.0954, 0.7538, 0.4447], ["O", "4a", 0.2385, 0.4377, 0.3217], ["O", "4a", 0.2376, 0.9879, 0.169]], "relaxed_in": "r²SCAN", "starting_structure": "a guess, made by putting other elements into another crystal's structure, and relaxing or resizing it with learned potentials"}, "ground_state": {"method": "r²SCAN", "program": "our DFT code", "energy_above_hull_meV_per_atom": 0, "magnetic_order": "none"}, "notes_on_the_results": {"notes": ["The highest energy at which Ba 5p holds most of the states is −10.31 eV, and the next band begins 4.20 eV above that.", "The rest of the states lies in shells that aren't named, such as most elements' outer s, or in no orbital, as between the atoms. At the conduction-band bottom it is so large that the named shells are a poor description. Most metals' empty p shells aren't projected on, so their neighbours' counts and shares take in part of that weight."]}, "run_times": {"this_property": ["Our DFT code, r²SCAN single point with density of states, 2 runs (28 atoms, 60 k-points, 480-point k-mesh for the density of states): 2.4 to 3.0 min each on 16 vCPUs (AMD EPYC).", "Of these, the runs added for the analysis of the shells (methods run: r²SCAN) used 38 vCPU-minutes.", "Of these, the runs added for the analysis of the band edges (methods run: r²SCAN) used 47 vCPU-minutes.", "A calculation may also rest on runs that weren't added for it."]}}